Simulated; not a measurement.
{"series": "Core-level shifts of the host's atoms around an interstitial guest next to a vacancy of O in hafnon, HfSiO₄", "what_changes": "the guest and the charge, and with them at times the shape or the kind of site", "about": "These values are gathered from the members' own records, and the series may have further members that aren't given here. A pair of members is compared in the methods that have both. The methods disagree on it if two put it in opposite orders, each by more than any stated margin, and it's otherwise too close to tell if one is within that margin. Signs are counted likewise. A percentage is null where the mean size is within the margin. Agreement between methods doesn't show that they're right.", "quantities": [{"quantity": "the Si 2p shift of the defect's own Si, or else of the one whose bonds it changes most, or if our count of bonds finds none, of the one within 5.5 Å that has the largest initial-state shift, against its own site in the perfect crystal (or, if it's on none, the mean of the sites), in eV", "methods_and_checks": ["Each is a ΔSCF shift in VASP, with a whole core hole, on r²SCAN's structure in a cell of 180 sites, and is positive for a higher binding energy. A small v is a vacancy. This method missed its lab check: r²SCAN's shifts of hosts' atoms were a mean 56% off those measured for the same bonds at surfaces, at interfaces and in films, mostly too large at charged defects and too small at neutral ones, and its shifts of guests were 89% off. That of Si–H in silicon had the wrong sign, and no metal's line was checked. In our tests on a few gas molecules, the frozen core of this PAW file for Si made Si 2p shifts about 10% larger than all-electron ΔSCF's in PySCF with bonds to F or Cl, and about 20% with bonds to O."], "members": [{"member": "v_O–H_i(+1)", "note": "The Si is on or near a site of its own, 1.5 Å from the nearest part of the defect, and has 1 H at 1.52 Å and 3 O at 1.61 Å. The H fills the vacancy, so this is simply H on that site.", "r²SCAN": 0.42, "HSE06": 0.45, "PBEsol": 0.4}, {"member": "v_O–H_i(-1)", "note": "The Si is on or near a site of its own, 1.4 Å from the nearest part of the defect, and has 3 O at 1.68 to 1.71 Å.", "r²SCAN": -1.88, "HSE06": -1.86, "PBEsol": -1.68}, {"member": "v_O–H_i(-3)", "note": "The Si is on or near a site of its own, 1.2 Å from the nearest part of the defect, and has 1 H at 1.75 Å, 3 O at 1.76 to 1.79 Å and 1 Hf at 2.52 Å.", "r²SCAN": -3.23, "HSE06": -3.21, "PBEsol": -3.01}], "agreement": {"margin": 0.1, "all methods": {"on_each_member's_sign": {"agree": 3, "disagree": 0}, "on_each_pair's_order": {"agree": 3, "disagree": 0}}, "HSE06 against r²SCAN": {"on_each_member's_sign": {"agree": 3, "disagree": 0}, "on_each_pair's_order": {"agree": 3, "disagree": 0}, "mean_difference": 0.0233, "mean_absolute_difference_as_percent_of_the_mean_size": 1.3, "mean_absolute_difference_in_changes_between_members_as_percent_of_their_mean_size": 0.3}, "PBEsol against r²SCAN": {"on_each_member's_sign": {"agree": 3, "disagree": 0}, "on_each_pair's_order": {"agree": 3, "disagree": 0}, "mean_difference": 0.133, "mean_absolute_difference_as_percent_of_the_mean_size": 8.0, "mean_absolute_difference_in_changes_between_members_as_percent_of_their_mean_size": 6.6}}}, {"quantity": "the O 1s shift of any O that is bonded to H, or else of the defect's own O, or else of the one whose bonds it changes most, or if our count of bonds finds none, of the one within 5.5 Å that has the largest initial-state shift, against its own site in the perfect crystal (or, if it's on none, the mean of the sites), in eV", "methods_and_checks": ["Each is a ΔSCF shift in VASP, with a whole core hole, on r²SCAN's structure in a cell of 180 sites, and is positive for a higher binding energy. A small v is a vacancy. This method missed its lab check: r²SCAN's shifts of hosts' atoms were a mean 56% off those measured for the same bonds at surfaces, at interfaces and in films, mostly too large at charged defects and too small at neutral ones, and its shifts of guests were 89% off. That of Si–H in silicon had the wrong sign, and no metal's line was checked."], "members": [{"member": "v_O–H_i(+1)", "note": "The O is on or near a site of its own, 2.4 Å from the nearest part of the defect, and has 1 Si at 1.61 Å and 2 Hf at 2.19 to 2.23 Å. It was chosen for its initial-state shift. The H fills the vacancy, so this is simply H on that site.", "r²SCAN": 0.63, "HSE06": 0.64, "PBEsol": 0.59}, {"member": "v_O–H_i(-1)", "note": "The O is on or near a site of its own, 4.1 Å from the nearest part of the defect, and has 1 Si at 1.62 Å and 2 Hf at 2.24 to 2.32 Å. It was chosen for its initial-state shift.", "r²SCAN": -0.77, "HSE06": -0.78, "PBEsol": -0.73}, {"member": "v_O–H_i(-3)", "note": "The O is on or near a site of its own, 4.3 Å from the nearest part of the defect, and has 1 Si at 1.58 Å and 1 Hf at 1.99 Å.", "r²SCAN": -1.58, "HSE06": -1.63, "PBEsol": -1.54}], "agreement": {"margin": 0.1, "all methods": {"on_each_member's_sign": {"agree": 3, "disagree": 0}, "on_each_pair's_order": {"agree": 3, "disagree": 0}}, "HSE06 against r²SCAN": {"on_each_member's_sign": {"agree": 3, "disagree": 0}, "on_each_pair's_order": {"agree": 3, "disagree": 0}, "mean_difference": -0.0167, "mean_absolute_difference_as_percent_of_the_mean_size": 2.3, "mean_absolute_difference_in_changes_between_members_as_percent_of_their_mean_size": 2.7}, "PBEsol against r²SCAN": {"on_each_member's_sign": {"agree": 3, "disagree": 0}, "on_each_pair's_order": {"agree": 3, "disagree": 0}, "mean_difference": 0.0133, "mean_absolute_difference_as_percent_of_the_mean_size": 4.0, "mean_absolute_difference_in_changes_between_members_as_percent_of_their_mean_size": 3.6}}}, {"quantity": "the Hf 4f shift of the defect's own Hf, or else of the one whose bonds it changes most, or if our count of bonds finds none, of the one within 5.5 Å that has the largest initial-state shift, against its own site in the perfect crystal (or, if it's on none, the mean of the sites), in eV", "methods_and_checks": ["Each is a ΔSCF shift in VASP, with a whole core hole, on r²SCAN's structure in a cell of 180 sites, and is positive for a higher binding energy. A small v is a vacancy. This method missed its lab check: r²SCAN's shifts of hosts' atoms were a mean 56% off those measured for the same bonds at surfaces, at interfaces and in films, mostly too large at charged defects and too small at neutral ones, and its shifts of guests were 89% off. That of Si–H in silicon had the wrong sign, and no metal's line was checked. In our tests on a few gas molecules, this PAW file for Hf, with its frozen core, made Hf 4f shifts from the HfO₂ molecule's line about 0.3 eV (19%) larger than all-electron ΔSCF's in PySCF."], "members": [{"member": "v_O–H_i(+1)", "note": "The Hf is on or near a site of its own, 2.3 Å from the nearest part of the defect, and has 7 O at 2.02 to 2.27 Å and 1 H at 2.31 Å. The H fills the vacancy, so this is simply H on that site.", "r²SCAN": 0.53, "HSE06": 0.56, "PBEsol": 0.51}, {"member": "v_O–H_i(-1)", "note": "The Hf is on or near a site of its own, 1.8 Å from the nearest part of the defect, and has 1 H at 1.92 Å and 7 O at 2.15 to 2.53 Å.", "r²SCAN": -1.15, "HSE06": -1.19, "PBEsol": -1.04}, {"member": "v_O–H_i(-3)", "note": "The Hf is on or near a site of its own, 1.5 Å from the nearest part of the defect, and has 1 H at 1.87 Å, 6 O at 2.21 to 2.73 Å, 1 Si at 2.52 Å and 1 Hf at 3.05 Å.", "r²SCAN": -4.01, "HSE06": -4.18, "PBEsol": -3.62}], "agreement": {"margin": 0.1, "all methods": {"on_each_member's_sign": {"agree": 3, "disagree": 0}, "on_each_pair's_order": {"agree": 3, "disagree": 0}}, "HSE06 against r²SCAN": {"on_each_member's_sign": {"agree": 3, "disagree": 0}, "on_each_pair's_order": {"agree": 3, "disagree": 0}, "mean_difference": -0.06, "mean_absolute_difference_as_percent_of_the_mean_size": 4.2, "mean_absolute_difference_in_changes_between_members_as_percent_of_their_mean_size": 4.4}, "PBEsol against r²SCAN": {"on_each_member's_sign": {"agree": 3, "disagree": 0}, "on_each_pair's_order": {"agree": 3, "disagree": 0}, "mean_difference": 0.16, "mean_absolute_difference_as_percent_of_the_mean_size": 9.1, "mean_absolute_difference_in_changes_between_members_as_percent_of_their_mean_size": 9.0}}}]}